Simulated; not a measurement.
{"reaction": "GeCl4 + HI → GeCl3I + HCl", "what": "Protolysis in the gas: the I of HI takes the place of Cl on Ge, and that leaves with its H.", "about": "One reaction of two uncharged molecules in the gas. The first is a precursor for atomic layer or chemical vapour deposition, a fragment of one or the product of its earlier exchanges, and the other a co-reactant, etchant, by-product or radical that it may meet. Such reactions run where doses overlap, and are only analogues of those on a surface. The reaction was listed by rule, so the same pair may react faster in another way, and its molecules may never have been made. Each is taken as a monomer, though some, such as BH3 and many of Al's, dimerise. Formulas show which atoms are joined, and no multiple bonds.", "method": {"program": "PySCF 2.15.1, in Gaussian basis sets with density fitting. Elements beyond Kr have scalar-relativistic core potentials, and lighter ones no relativity.", "search": "The learned potential OrbMol-v2 searched each molecule's shapes, conformers and spins. It sought the path from random guesses with the bonds half made, and by drawing the free molecules together, and followed each saddle down on both sides. Isomers of one complex are taken to interconvert freely.", "structures": "The lowest few forms of each molecule and the lowest path's saddles were relaxed in ωB97X-D3(BJ), in def2-TZVP with def2-SVP on C and H. So were that path's intermediates, and the reactants' complex and the deepest one where the potential binds them by over 34 kJ/mol, in one whole spin. That functional also gave the harmonic vibrations (by finite differences), the dipoles, the Mayer bond orders and the Hirshfeld charges, whose free atoms are spherical, spin-restricted Hartree–Fock ones.", "energies": "Single points on those structures in def2-TZVPD, with no counterpoise correction. ωB97M-V is the main method, and each molecule has the spin that is lowest in it. Open shells are unrestricted, and so is a singlet saddle, pair's complex or molecule with a partly filled d shell, where ωB97X-D3(BJ) finds that lower. Those states were tested for stability only in that functional, from which the others start. The d⁰ molecules of Cr, Ru and Os were tested too, unless a doubt says otherwise, but are taken as open shells only where all four functionals prefer that by 8 kJ/mol or more, since exact exchange favours it. Other singlet molecules are restricted and untested. r²SCAN has no exact exchange, and usually puts barriers too low. Spin–orbit coupling is left out, but for the levels of free O, OH and halogen atoms, which are from separate first-order PBE0 runs in our DFT code.", "CCSD(T)": "On restricted Hartree–Fock orbitals with a frozen core, in def2-TZVPP, plus MP2's change on going to def2-QZVPP. It isn't extrapolated to a complete basis. Transition metals' outer s and p shells, and the d shells of Ga to Br and In to I, are correlated in these valence bases with no counterpoise correction, which overbinds their saddles and complexes (by up to 26 kJ/mol, or 39%, in a few tests in MP2).", "thermal_terms": "Ideal gases at 1 bar, of rigid rotors with unscaled harmonic vibrations, each in one conformer. The entropy of modes under about 100 cm⁻¹ is damped by Grimme's formula. All the methods share these terms.", "rates": "Transition-state theory from the free reactants over each saddle, with Eckart's tunnelling. That is in series with their meeting, as hard spheres 5 Å across, and with the products' parting, by detailed balance with such a meeting (or for a single product, with its falling apart at kT/h). They're forward rates, in the limit of high pressure, with any complex in a steady state. An error of 10 kJ/mol changes one eightfold at 300 °C. The shared entropies' error can be tenfold too, and isn't in the spread."}, "known_errors": ["Against measurements on small molecules, ωB97M-V missed three of our five marks. Its reaction enthalpies are off by 7 kJ/mol on average (8%) in 27 cases with no transition metal, which passed, and by 20 (24%) in 14 with one, which missed. Its 16 rates of abstraction are off threefold on average, which passed. Its 12 other rates are off twentyfold, and their changes between like cases by 106%, which missed. The worst are its only two of transition metals: Ti(NMe2)4 with NH3 is ten million times too slow, for no known reason, and Fe(CO)4 with H2, which changes spin, 20,000 times too fast. Its 20 activation energies are off by 7 kJ/mol (42%), which missed. In that order CCSD(T), which lacks that Ti case, is off by 6%, 16%, elevenfold, eightfold and 21%. Four more cases have no calculated rate. Nearly all the rates are of silanes and germanes, and none is of Mo, W, Ru, Rh or Ir, nor of an exchange between centres, a silylation, an addition to an oxo or a transfer of O.", "In 47 random cases with a rate, most of them small, a separate search from other random starts gave one over ten times higher in 1 (2%), by 300,000 times, and over ten times lower in 2.", "DFT refines only the potential's lowest saddle for a stage, unless that fails. "], "molecules": {"GeCl4": {"spin": "singlet", "reacting_bonds": ["Ge–Cl 2.11 Å, order 1.12"], "charges_e": ["Ge +0.42"], "dipole_D": 0.0, "symmetry_number": 12}, "HI": {"spin": "singlet", "reacting_bonds": ["H–I 1.61 Å, order 0.99"], "dipole_D": 0.51, "symmetry_number": 1}, "GeCl3I": {"spin": "singlet", "reacting_bonds": ["Ge–I 2.45 Å, order 1.11"], "charges_e": ["Ge +0.36"], "dipole_D": 1.1, "symmetry_number": 3}, "HCl": {"spin": "singlet", "reacting_bonds": ["H–Cl 1.28 Å, order 0.99"], "dipole_D": 1.26, "symmetry_number": 1}}, "reaction_enthalpy_at_298_K_kJ_mol": {"ωB97M-V": -6.3, "PW6B95-D3(BJ)": -10.4, "PBE0-D3(BJ)": -11.2, "r²SCAN-D4": -7.0, "CCSD(T)": -9.4, "range": "4.9 kJ/mol, 55% of their mean size", "signs": "agree"}, "of_which_zero_point_kJ_mol": 1.8, "reaction_entropy_at_298_K_J_mol_K": 10.2, "ωB97M-V_reaction_free_energy_at_1_bar_kJ_mol": {"100 °C": -10.0, "200 °C": -10.7, "300 °C": -11.4, "400 °C": -12.1}, "paths": [{"whole_spin": "singlet", "tries": 192, "path": "The lowest found. A lower one may exist.", "stages": [{"saddle_between": "the reactants' complex and the products' complex, by descents in DFT", "imaginary_mode_cm-1": "629i", "enthalpy_over_the_free_reactants_at_298_K_kJ_mol": {"ωB97M-V": 144.5, "PW6B95-D3(BJ)": 129.0, "PBE0-D3(BJ)": 117.4, "r²SCAN-D4": 115.4, "CCSD(T)": 146.5, "range": "31.1 kJ/mol, 24% of their mean size", "signs": "agree"}, "of_which_zero_point_kJ_mol": -2.1, "entropy_at_298_K_J_mol_K": -131.6, "parting": ["Ge–Cl 2.37 Å, order 0.62", "H–I 1.93 Å, order 0.42"], "forming": ["Ge–I 2.79 Å, order 0.66", "H–Cl 1.49 Å, order 0.53"], "other_bonds_between_the_two": ["Cl–I 3.22 Å, order 0.13"], "charge_on_the_first_reactants_atoms_e": 0.0, "structure_Å": "Cl 0.00 0.00 0.00; Ge 0.74 1.96 -0.38; Cl 2.30 1.44 -1.78; Cl 2.46 2.82 1.01; Cl -0.36 3.29 -1.61; I -0.65 2.89 1.86; H 1.28 3.11 1.87"}]}], "rates": {"°C": [100, 200, 300, 400], "log10_rate_constant_cm3_per_molecule_and_s": {"ωB97M-V": [-33.4, -29.1, -26.2, -24.1], "PW6B95-D3(BJ)": [-31.3, -27.4, -24.8, -22.9], "PBE0-D3(BJ)": [-29.7, -26.1, -23.7, -22.0], "r²SCAN-D4": [-29.4, -25.9, -23.5, -21.9], "CCSD(T)": [-33.7, -29.3, -26.4, -24.3], "range": [4.3, 3.4, 2.9, 2.4]}, "ωB97M-V_log10_chance_per_collision": [-23.8, -19.5, -16.7, -14.7], "ωB97M-V_limited_at_300_°C_by": "a saddle", "ωB97M-V_tunnelling_factor_at_the_highest_saddle": [1.3, 1.2, 1.1, 1.1]}, "run_times": ["search over shapes, conformers and spins, with the learned potential OrbMol-v2, 4 runs (2 to 5 atoms): 7 to 18 s each on 4 vCPUs (AMD EPYC, Intel Xeon).", "ωB97X-D3(BJ) relaxations and vibrations, and single points in four functionals, in PySCF, 2 runs (5 atoms): 176 to 207 s each on 8 vCPUs (AMD EPYC, Intel Xeon).", "ωB97X-D3(BJ) relaxations and vibrations, and single points in four functionals, in PySCF, 2 runs (2 atoms): 8 to 11 s each on 4 vCPUs (AMD EPYC).", "search for a reaction's path, with the learned potential OrbMol-v2, 2 runs (7 atoms): 109 to 149 s each on 16 vCPUs (AMD EPYC, Intel Xeon).", "ωB97X-D3(BJ) saddle search and vibrations, and single points in four functionals, in PySCF (7 atoms): 1,551 s on 8 vCPUs (AMD EPYC).", "CCSD(T) in a triple-zeta basis, and MP2 in that and a quadruple-zeta one, in PySCF (7 atoms): 737 s on 16 vCPUs (Intel Xeon).", "CCSD(T) in a triple-zeta basis, and MP2 in that and a quadruple-zeta one, in PySCF, 2 runs (5 atoms): 247 to 455 s each on 8 vCPUs (AMD EPYC).", "CCSD(T) in a triple-zeta basis, and MP2 in that and a quadruple-zeta one, in PySCF, 2 runs (2 atoms): 4 to 5 s each on 4 vCPUs (AMD EPYC)."]}